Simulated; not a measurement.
{"material": "P4/mmm MnPd(001) on Fm-3m Ar(100)", "family": "metals on semiconductors and insulators", "design": {"substrate": "Ar", "film": "MnPd", "fit": 1}, "method": "One abrupt interface between two stoichiometric slabs in vacuum, at 0 K, with the film strained to the substrate. Indices are on the axes of each space group's standard setting. Each crystal was relaxed beforehand in r²SCAN+rVV10 in VASP. The learned potential PET-MAD ranked its faces and endings, and with D3 chose the arrangement, and but for magnetic metals and some other magnets set the film's thinning and inner displacements and each slab's far face, which DFT holds as they are. r²SCAN+rVV10 in our DFT code (PAW, 480 eV, dipole correction) relaxed up to 6 Å on each side of the interface, and the same atoms of each slab alone, for up to three pairs of endings. The values are those of the pair with the highest work of separation less the cost of its two cuts, which is the potential's less what the bare slabs gain in DFT. Band edges are those of the unstrained bulk crystals in HSE06, plus any spin–orbit shift from r²SCAN in VASP, lined up by the atoms' potentials in each slab's middle, and followed to the interface along any field there.", "check_against_measurements": {"summary": "The barriers were compared with published measurements on 249 pairs, whatever face was measured and with a pair's two barriers related by its measured gap, and were 0.45 eV off for electrons and 0.53 for holes (root mean square), with the largest misses on wide gaps. Their differences between two substrates under one metal beat predicting none, though for electrons only narrowly without the gaps of over 5 eV, but those between two metals on one substrate didn't: they were 0.44 eV off against 0.38, though 70% of those measured at 0.2 eV or more had the right sign. The works were compared with those of 62 pairs, mostly from liquid drops on ceramics or glass and then raised by 28% (the median by which the solid metals' calculated surface energies exceed their liquids' measured surface tensions), and were 0.76 J/m² too high on average, most of all on nitrides, SiC and diamond, and their differences were worse than predicting none (1.04 against 0.54 J/m²). The dipole is unchecked. Where two metals' barriers were calculated to differ by 0.65 eV or more, the measured difference was typically a third of that, so a ranking of metals is the calculation's, and may not hold in real contacts. The 25 electron barriers that were calculated at 0.6 eV or less, with 1.5 eV or more for holes, were 0.5 eV too low on average. About a fifth of the library was added after this comparison: most of its magnets, ordered alloys and semimetals, every crystal of over 24 atoms, and those with Pr, Nd or a noble gas. Eleven electron barriers with those metals, seven of them Cr's, were then 0.77 eV off, or 0.43 without Cr on BN, which was 2.2 eV too low. Three more were stopped unfinished.", "properties": {"electron barrier": {"bar": "missed, with an error in a change of substrate of 0.63 eV, against a bar of 0.40 and 1.31 for predicting no change", "least_change_taken_as_resolved": "0.65 eV"}, "hole barrier": {"bar": "missed, with an error in a change of substrate of 0.80 eV, against a bar of 0.40 and 1.71 for predicting no change", "least_change_taken_as_resolved": "0.8 eV"}}, "failed": {"a barrier's change between two metals on one substrate": "an error of 0.44 eV, against a bar of 0.40 and 0.38 for predicting no change", "work of separation": "an error in a change of 1.04 J/m², against a bar of 0.45 and 0.54 for predicting no change"}}, "known_limit": "Against measurements of liquid metals on crystals with a gap, this method's works of separation did worse than predicting no change. They are those of ideal, clean faces, and can be many times the measured ones, above all on diamond, SiC and nitrides. Our DFT code often warns that a k-mesh, which is shifted off Γ, lacks the crystal's symmetry. For 107 bulk crystals with that warning, the HSE06 gaps were within 0.1 eV of VASP's. Its effect on the slabs is untested.", "warnings": ["r²SCAN often makes a magnetic metal's moments too large, as it may MnPd's.", "Nothing tests how far the two crystals would react in time, or whether this interface could be grown. Other faces, endings or oxygen contents can give very different values."], "substrate": {"formula": "Ar", "space_group": "Fm-3m", "lattice_lengths_A": [5.176, 5.176, 5.176], "face": "(100)", "cells_in_the_ending": 1, "outer_planes_before_relaxing": "Ar, Ar at 2.6 Å", "hse06_gap_eV": 10.41, "r2scan_rvv10_gap_without_spin_orbit_coupling_eV": 9.53, "spin_orbit_coupling_included": false, "bare_ionisation_energy_eV": 10.9, "bare_electron_affinity_eV": 0.49}, "film": {"formula": "MnPd", "space_group": "P4/mmm", "lattice_lengths_A": [2.842, 2.842, 3.6], "face": "(001)", "cells_in_the_ending": 1, "outer_planes_before_relaxing": "Pd₂, Mn₂ at 1.8 Å", "on_the_relaxed_bare_face": "each element's outermost atom lies at a depth of 0.0 Å for Pd and 1.6 Å for Mn", "note": "The lattice lengths are the unstrained crystal's, and the bare levels the strained film's.", "bare_work_function_eV": 4.7}, "fit": "4 cells of MnPd(001) on 5 of Ar(100), with [1-10] along [01-3], in 67.0 Å² and 99 atoms; the film is strained by +1.8% and +1.8% in the plane and −2.0% along its normal", "values": {"electron_barrier_eV": 3.72, "hole_barrier_eV": 6.69, "work_of_separation_J_per_m2": 0.21, "shortest_distance_across_A": 3.37, "interface_dipole_eV": 0.49}, "standard_errors": {}, "definitions": {"electron_barrier_eV": "The substrate's conduction edge less the Fermi level.", "hole_barrier_eV": "The Fermi level less the substrate's valence edge.", "work_of_separation_J_per_m2": "The energy to part the interface into two relaxed slabs, with the film still strained.", "shortest_distance_across_A": "The shortest distance between an atom of the substrate and one of the film.", "interface_dipole_eV": "How far joining raises the film's levels against the substrate's, from where a common vacuum level puts them."}, "search": ["the learned potential PET-MAD, with D3's dispersion, relaxed 32 placings of 2 pairs of endings, and has a work of separation of 0.29 J/m² for this one", "MnPd ends, before relaxing and in one cell of its face, in Pd₂, Mn₂ at 1.8 Å", "the potential has no spin, and was given V in place of Mn", "in the search, magnetic MnPd kept its bulk's structure throughout"], "other_endings": ["in the same DFT with MnPd ending in Mn₂, Pd₂ at 1.8 Å, which ranks 0.24 J/m² behind: electron barrier 3.65 eV, hole barrier 6.76 eV, dipole +0.21 eV and work of separation 0.12 J/m², with a bare work function of 4.34 eV for MnPd and Mn–Ar nearest across (its joined cell's furthest atom, of Ar, moved 0.46 Å)"], "bonding": "shortest distance across 3.37 Å (Pd–Ar, the film's atom first); contacts within 1.17 times their covalent radii and 0.7 Å of both atoms' shortest: none", "magnetism": ["bulk MnPd is antiferromagnetic, with 4.1 µB on Mn, which came lowest from 6 collinear starts in VASP's r²SCAN before it was relaxed, by 89 meV for each magnetic atom; longer and non-collinear orders weren't tried, and the real crystal's may differ", "in our DFT code's spheres, which differ from VASP's, its magnetic atoms nearest the interface have 4.1 µB on Mn, against 4.1 µB on Mn at the bare face; inside the slab they have 4.1 µB on Mn", "MnPd's cells are counted as magnetic ones, and its slab's moments needn't cancel", "with spins started as in the bulk, the joined cell has 0.0 µB, and its parts 0.0"], "moments_of_the_structures_atoms_bohr_magnetons": [0.0, 0.0, 0.0, 0.0, 0.0, 0.0, -0.0, 0.0, 0.0, 0.0, 0.0, 0.0, 0.0, -0.0, 0.0, 0.0, 0.0, 0.0, 0.0, -0.0, -0.0, 0.0, 0.0, 0.0, 0.0, 0.0, 0.0, -0.0, 0.0, 0.0, 0.0, 0.0, -0.0, 0.0, 0.0, 4.34, -4.34, 0.0, 0.0, 4.14, -4.14, -0.0, -0.0, 4.14, -4.13, -0.0, -0.0, 4.06, -4.06, -0.0, -0.0, 4.34, -4.34, -0.0, 0.0, 4.14, -4.14, 0.0, -0.0, 4.13, -4.13, 0.0, -0.0, 4.06, -4.06, 0.0, -0.0, 4.34, -4.34, 0.0, -0.0, 4.14, -4.14, -0.0, 0.0, 4.13, -4.13, -0.0, 0.0, 4.06, -4.06, -0.0, 0.0, 4.34, -4.34, 0.0, -0.0, 4.14, -4.14, 0.0, 0.0, 4.13, -4.13, 0.0, 0.0, 4.06, -4.06, 0.0, 0.0], "structure": {"cell_A": [[3.66, 7.321, 0.0], [-7.321, 3.66, 0.0], [0.0, 0.0, 44.8]], "symbols": "Ar Ar Ar Ar Ar Ar Ar Ar Ar Ar Ar Ar Ar Ar Ar Ar Ar Ar Ar Ar Ar Ar Ar Ar Ar Ar Ar Ar Ar Ar Ar Ar Ar Ar Ar Mn Mn Pd Pd Mn Mn Pd Pd Mn Mn Pd Pd Mn Mn Pd Pd Mn Mn Pd Pd Mn Mn Pd Pd Mn Mn Pd Pd Mn Mn Pd Pd Mn Mn Pd Pd Mn Mn Pd Pd Mn Mn Pd Pd Mn Mn Pd Pd Mn Mn Pd Pd Mn Mn Pd Pd Mn Mn Pd Pd Mn Mn Pd Pd", "substrate_atoms": 35, "positions_from_the_learned_potential_A": [[-3.72, 3.65, 6.64], [-1.86, 5.48, 9.38], [-3.66, 3.66, 12.11], [-1.83, 5.49, 14.7], [-3.66, 3.66, 17.29], [-1.81, 5.53, 19.96], [-3.59, 3.67, 22.6], [-3.72, 7.31, 6.64], [-1.86, 9.14, 9.38], [-3.66, 7.32, 12.11], [-1.83, 9.15, 14.7], [-3.66, 7.32, 17.29], [-1.8, 9.19, 19.98], [-3.61, 7.38, 22.57], [3.6, 7.31, 6.64], [-5.52, 5.48, 9.38], [0.0, 0.0, 12.11], [-5.49, 5.49, 14.7], [0.0, 0.0, 17.29], [-5.46, 5.5, 19.97], [-7.3, 3.66, 22.59], [-0.06, 3.65, 6.64], [1.8, 5.48, 9.38], [0.0, 3.66, 12.11], [1.83, 5.49, 14.7], [0.0, 3.66, 17.29], [1.84, 5.49, 19.96], [0.03, 3.73, 22.58], [-0.06, 7.31, 6.64], [-1.86, 1.82, 9.38], [0.0, 7.32, 12.11], [-1.83, 1.83, 14.7], [0.0, 7.32, 17.29], [-1.81, 1.83, 19.99], [0.03, 7.38, 22.64], [-5.5, 5.61, 38.16], [-2.76, 6.52, 38.16], [-3.67, 4.69, 36.39], [-4.59, 7.44, 36.39], [-5.5, 5.61, 34.63], [-2.76, 6.52, 34.63], [-3.67, 4.69, 32.86], [-4.59, 7.44, 32.86], [-5.5, 5.61, 31.1], [-2.76, 6.52, 31.1], [-3.67, 4.69, 29.34], [-4.59, 7.44, 29.34], [-5.5, 5.61, 27.57], [-2.76, 6.52, 27.57], [-3.67, 4.69, 25.81], [-4.59, 7.44, 25.81], [-3.67, 9.27, 38.16], [-4.59, 2.86, 38.16], [-1.84, 8.35, 36.39], [-6.42, 3.78, 36.39], [-3.67, 9.27, 34.63], [-4.59, 2.86, 34.63], [-1.84, 8.35, 32.86], [-6.42, 3.78, 32.86], [-3.67, 9.27, 31.1], [-4.59, 2.86, 31.1], [-1.84, 8.35, 29.34], [-6.42, 3.78, 29.34], [-3.67, 9.27, 27.57], [-4.59, 2.86, 27.57], [-1.84, 8.35, 25.81], [-6.42, 3.78, 25.81], [-1.84, 3.78, 38.16], [0.9, 4.69, 38.16], [-0.01, 2.86, 36.39], [-0.93, 5.61, 36.39], [-1.84, 3.78, 34.63], [0.9, 4.69, 34.63], [-0.01, 2.86, 32.86], [-0.93, 5.61, 32.86], [-1.84, 3.78, 31.1], [0.9, 4.69, 31.1], [-0.01, 2.86, 29.34], [-0.93, 5.61, 29.34], [-1.84, 3.78, 27.57], [0.9, 4.69, 27.57], [-0.01, 2.86, 25.81], [-0.93, 5.61, 25.81], [-0.01, 7.44, 38.16], [-0.93, 1.03, 38.16], [1.82, 6.52, 36.39], [-2.76, 1.95, 36.39], [-0.01, 7.44, 34.63], [-0.93, 1.03, 34.63], [1.82, 6.52, 32.86], [-2.76, 1.95, 32.86], [-0.01, 7.44, 31.1], [-0.93, 1.03, 31.1], [1.82, 6.52, 29.34], [-2.76, 1.95, 29.34], [-0.01, 7.44, 27.57], [-0.93, 1.03, 27.57], [1.82, 6.52, 25.81], [-2.76, 1.95, 25.81]], "relaxed_positions_A": [[-3.72, 3.65, 6.64], [-1.86, 5.48, 9.38], [-3.66, 3.66, 12.11], [-1.83, 5.49, 14.7], [-3.66, 3.66, 17.29], [-1.83, 5.52, 19.97], [-3.62, 3.67, 22.63], [-3.72, 7.31, 6.64], [-1.86, 9.14, 9.38], [-3.66, 7.32, 12.11], [-1.83, 9.15, 14.7], [-3.66, 7.32, 17.29], [-1.8, 9.2, 19.98], [-3.6, 7.37, 22.64], [3.6, 7.31, 6.64], [-5.52, 5.48, 9.38], [0.0, 0.0, 12.11], [-5.49, 5.49, 14.7], [0.0, 0.0, 17.29], [-5.47, 5.52, 19.97], [-7.3, 3.68, 22.62], [-0.06, 3.65, 6.64], [1.8, 5.48, 9.38], [0.0, 3.66, 12.11], [1.83, 5.49, 14.7], [0.0, 3.66, 17.29], [1.84, 5.5, 19.97], [0.03, 3.72, 22.6], [-0.06, 7.31, 6.64], [-1.86, 1.82, 9.38], [0.0, 7.32, 12.11], [-1.83, 1.83, 14.7], [0.0, 7.32, 17.29], [-1.81, 1.84, 19.96], [0.03, 7.36, 22.66], [-5.5, 5.61, 38.11], [-2.76, 6.52, 38.11], [-3.67, 4.69, 36.35], [-4.59, 7.44, 36.35], [-5.5, 5.61, 34.59], [-2.76, 6.52, 34.59], [-3.67, 4.69, 32.82], [-4.59, 7.44, 32.82], [-5.5, 5.61, 31.06], [-2.76, 6.52, 31.06], [-3.67, 4.69, 29.33], [-4.59, 7.44, 29.33], [-5.5, 5.61, 27.49], [-2.76, 6.52, 27.48], [-3.67, 4.69, 25.87], [-4.59, 7.44, 25.87], [-3.67, 9.27, 38.11], [-4.59, 2.86, 38.11], [-1.84, 8.35, 36.35], [-6.42, 3.78, 36.35], [-3.67, 9.27, 34.59], [-4.59, 2.86, 34.59], [-1.84, 8.35, 32.82], [-6.42, 3.78, 32.82], [-3.67, 9.27, 31.06], [-4.59, 2.86, 31.06], [-1.84, 8.35, 29.33], [-6.42, 3.78, 29.33], [-3.67, 9.27, 27.49], [-4.59, 2.87, 27.48], [-1.84, 8.35, 25.87], [-6.42, 3.77, 25.87], [-1.84, 3.78, 38.11], [0.9, 4.69, 38.11], [-0.01, 2.86, 36.35], [-0.93, 5.61, 36.35], [-1.84, 3.78, 34.59], [0.9, 4.69, 34.59], [-0.01, 2.86, 32.82], [-0.93, 5.61, 32.82], [-1.84, 3.78, 31.06], [0.9, 4.69, 31.06], [-0.02, 2.86, 29.33], [-0.93, 5.61, 29.33], [-1.84, 3.78, 27.49], [0.9, 4.69, 27.48], [-0.02, 2.86, 25.87], [-0.93, 5.61, 25.87], [-0.01, 7.44, 38.11], [-0.93, 1.03, 38.11], [1.82, 6.52, 36.35], [-2.76, 1.95, 36.35], [-0.01, 7.44, 34.59], [-0.93, 1.03, 34.59], [1.82, 6.52, 32.82], [-2.76, 1.95, 32.82], [-0.01, 7.44, 31.06], [-0.93, 1.03, 31.06], [1.81, 6.52, 29.33], [-2.76, 1.95, 29.33], [-0.01, 7.44, 27.49], [-0.92, 1.03, 27.48], [1.81, 6.52, 25.87], [-2.76, 1.94, 25.87]], "largest_force_eV_per_A": 0.036}, "run_times": ["structure search with the learned potential PET-MAD and D3 (99 atoms): 138 s on 16 vCPUs (AMD EPYC).", "r²SCAN+rVV10 potentials and edges of a bulk crystal in our DFT code (1 atoms): 9 s on 16 vCPUs (Intel Xeon).", "HSE06 band edges of a bulk crystal in our DFT code (1 atoms): 5 s on 16 vCPUs (AMD EPYC).", "r²SCAN+rVV10 relaxation of a slab in our DFT code, 5 runs (35 to 99 atoms): 20 to 481 s each on 16 vCPUs (AMD EPYC, Intel Xeon).", "r²SCAN+rVV10 single point of a slab in our DFT code, 2 runs (99 atoms): 183 to 191 s each on 60 vCPUs (AMD EPYC, Intel Xeon).", "r²SCAN+rVV10 single point of a slab in our DFT code, 3 runs (35 to 64 atoms): 21 to 259 s each on 16 vCPUs (AMD EPYC, Intel Xeon)."]}